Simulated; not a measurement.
{"series": "Adsorption of the hydrides of Si, P, S and Cl on chlorinated rutile TiO₂(110), with 2.6 terminal Cl and 2.6 bridging Cl per nm², beyond DFT", "what_changes": "the element", "about": "These values are gathered from the members' own records, and the series may have further members that aren't given here. A pair of members is compared in the methods that have both. The methods disagree on it if two put it in opposite orders, each by more than any stated margin, and it's otherwise too close to tell if one is within that margin. Signs are counted likewise. A percentage is null where the mean size is within the margin. Agreement between methods doesn't show that they're right.", "quantities": [{"quantity": "adsorption energy, in eV", "methods_and_checks": ["Plane-wave PAW DFT, with one adsorbate in a periodic slab's cell. A learned potential proposed the poses, r²SCAN+rVV10 relaxed the best, and the other functionals took its lowest structure, which they relaxed again on metals and left as it was elsewhere, so another form may be lower in them. Each value is for the lowest structure found in which the adsorbate stays whole, counted from the clean slab and the free adsorbate, and is negative for binding. A member that reacted in every start, or in effect in its lowest structure, is missing. Reactions weren't searched for and no barrier was calculated, so a member with no remark on a lower product may be only metastable too. Members can also differ in their cell, as each one's coverage shows, and unlike surfaces in their slab's thickness and in how fully they're ended. The methods beyond DFT are single points on r²SCAN+rVV10's structures. The RPA takes the whole slab and PBEsol's orbitals, and rSE adds renormalised single excitations. A CCSD(T)-corrected value is RPA+rSE's on the slab, or failing that r²SCAN+rVV10's, plus CCSD(T)'s difference from it on a capped cluster."], "members": [{"member": "SiH4", "note": "0.9 per nm²; H bonded to the surface's Ti at 2.19 Å; the search also met a lower product of a reaction, at -1.62 eV in r²SCAN+rVV10; in r²SCAN+rVV10 its class is unchecked against measurements; in RPA+rSE its class is unchecked against measurements", "RPA+rSE": -0.62, "RPA": -0.43, "r²SCAN+rVV10": -0.56, "rev-vdW-DF2": -0.48, "RPBE-D3": -0.52, "HSE06-D3": -0.68, "ωB97M-V": -0.63}, {"member": "H2S", "note": "0.9 per nm²; S bonded to the surface's Ti at 2.69 Å, hydrogen-bonded; in r²SCAN+rVV10 its class is unchecked against measurements; in RPA+rSE its class is unchecked against measurements", "RPA+rSE": -1.02, "RPA": -0.76, "r²SCAN+rVV10": -0.92, "rev-vdW-DF2": -0.81, "RPBE-D3": -0.74, "HSE06-D3": -1.02, "ωB97M-V": -0.9}, {"member": "HCl", "note": "0.9 per nm²; Cl bonded to the surface's Ti at 2.61 Å, hydrogen-bonded; in r²SCAN+rVV10 its class is unchecked against measurements; in RPA+rSE its class is unchecked against measurements", "RPA+rSE": -0.69, "RPA": -0.39, "r²SCAN+rVV10": -0.68, "rev-vdW-DF2": -0.56, "RPBE-D3": -0.42, "HSE06-D3": -0.69, "ωB97M-V": -0.56}], "agreement": {"margin": 0.05, "all methods": {"on_each_member's_sign": {"agree": 3, "disagree": 0}, "on_each_pair's_order": {"agree": 2, "disagree": 1}}, "RPA against RPA+rSE": {"on_each_member's_sign": {"agree": 3, "disagree": 0}, "on_each_pair's_order": {"agree": 2, "disagree": 0, "too_close_to_tell": 1}, "mean_difference": 0.25, "mean_absolute_difference_as_percent_of_the_mean_size": 32.2, "mean_absolute_difference_in_changes_between_members_as_percent_of_their_mean_size": 27.5}, "r²SCAN+rVV10 against RPA+rSE": {"on_each_member's_sign": {"agree": 3, "disagree": 0}, "on_each_pair's_order": {"agree": 3, "disagree": 0}, "mean_difference": 0.0567, "mean_absolute_difference_as_percent_of_the_mean_size": 7.3, "mean_absolute_difference_in_changes_between_members_as_percent_of_their_mean_size": 22.5}, "rev-vdW-DF2 against RPA+rSE": {"on_each_member's_sign": {"agree": 3, "disagree": 0}, "on_each_pair's_order": {"agree": 3, "disagree": 0}, "mean_difference": 0.16, "mean_absolute_difference_as_percent_of_the_mean_size": 20.6, "mean_absolute_difference_in_changes_between_members_as_percent_of_their_mean_size": 20.0}, "RPBE-D3 against RPA+rSE": {"on_each_member's_sign": {"agree": 3, "disagree": 0}, "on_each_pair's_order": {"agree": 2, "disagree": 1}, "mean_difference": 0.217, "mean_absolute_difference_as_percent_of_the_mean_size": 27.9, "mean_absolute_difference_in_changes_between_members_as_percent_of_their_mean_size": 45.0}, "HSE06-D3 against RPA+rSE": {"on_each_member's_sign": {"agree": 3, "disagree": 0}, "on_each_pair's_order": {"agree": 2, "disagree": 0, "too_close_to_tell": 1}, "mean_difference": -0.02, "mean_absolute_difference_as_percent_of_the_mean_size": 2.6, "mean_absolute_difference_in_changes_between_members_as_percent_of_their_mean_size": 15.0}, "ωB97M-V against RPA+rSE": {"on_each_member's_sign": {"agree": 3, "disagree": 0}, "on_each_pair's_order": {"agree": 2, "disagree": 1}, "mean_difference": 0.08, "mean_absolute_difference_as_percent_of_the_mean_size": 11.2, "mean_absolute_difference_in_changes_between_members_as_percent_of_their_mean_size": 35.0}}}]}